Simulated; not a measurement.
{"formula": "K4PaO5", "space_group": "P-1", "property": "magnetic ground state among collinear orders", "method": {"name": "r²SCAN", "program": "dft", "known_error": "On insulators without a U in our tests, it told rightly whether a magnet has a net moment or is an antiferromagnet in 124 of 135, missed measured ordered moments by 0.4 μB on average, and gave an order to 9 of 22 that really have none. Its competing phases and elements may have used any of our builds. Put on one zero, their energies agreed within 0.13 meV per atom in nine of ten, but about one magnetic run in fifty ended in another state."}, "notes": ["The moments are spins alone, and a site's is that within a sphere whose radius is about 0.4 of its atom's shortest bond.", "A label such as O1 counts that element's sites, in the structure's order.", "The values with spin–orbit coupling rest on a further run, with no atom moved and the spins started along c. All the others leave it out.", "Few compounds of Pa have been made, so a missing competing phase is likelier than usual.", "By the formula's charges, its anions' p bands have holes, which r²SCAN tends to spread too far. A real crystal would probably trap those, on single anions or between two, and so have a wider gap."], "caution": "Some of these results are doubtful; see the notes after them.", "values": {"magnetic_order": "ferromagnetic", "kind_of_order_is_decided_in_this_method": false, "net_moment_μB_per_formula_unit": 1.0, "magnetisation_T": 0.063, "site_moments_μB": {"Pa": 0.06, "O1": 0.15, "O2": 0.25, "O3": 0.25, "O4": 0.15, "O5": 0.05}, "with_spin_orbit": {"sizes_of_spin_moments_μB": {"O": {"from": 0.06, "to": 0.21}}, "net_spin_moment_μB_per_formula_unit": 0.89}, "without_it_on_the_same_k_points": {"sizes_of_spin_moments_μB": {"O": {"from": 0.05, "to": 0.25}}, "net_spin_moment_μB_per_formula_unit": 1.0}, "list_of_orders": [{"order": "parallel spins", "energy_meV_per_magnetic_atom": 0}, {"order": "spins opposed in all of the O1–O1 pairs at 4.01 Å, all of the O4–O4 pairs at 4.02 Å and none of the O1–O4 pairs at 4.04 Å (0.3 μB on only half of the O)", "energy_meV_per_magnetic_atom": 0.0}, {"order": "spins opposed in all of the O1–O1 pairs at 4.01 Å, none of the O4–O4 pairs at 4.02 Å and none of the O1–O4 pairs at 4.04 Å (0.3 μB on only half of the O)", "energy_meV_per_magnetic_atom": 0.1}]}, "structure": {"cell": {"a": 6.543, "b": 6.469, "c": 9.821, "alpha": 108.97, "beta": 101.23, "gamma": 102.45}, "sites": [["K", "1a", 0, 0, 0], ["K", "1f", 0.5, 0, 0.5], ["K", "2i", -0.0019, 0.3882, 0.8006], ["K", "2i", 0.0193, 0.7994, 0.5954], ["K", "2i", 0.4997, 0.8001, 0.0955], ["Pa", "2i", 0.4944, 0.4036, 0.3019], ["O", "2i", 0.2853, 0.4057, 0.105], ["O", "2i", 0.2854, 0.0837, 0.2641], ["O", "2i", 0.2942, 0.2768, 0.6571], ["O", "2i", 0.296, 0.7467, 0.8102], ["O", "2i", 0.315, 0.5692, 0.4634]], "relaxed_in": "r²SCAN", "starting_structure": "a guess, made by putting other elements into another crystal's structure, and relaxing or resizing it with learned potentials"}, "ground_state": {"method": "r²SCAN", "program": "dft", "energy_above_hull_meV_per_atom": 52}, "notes_on_the_results": {"notes": ["By their coarse meshes of k-points, the list's energies can be several meV off.", "The magnetic order is undecided, since the lowest states are too close to rank with confidence. One of them has opposed spins and no net moment, and the values are for another.", "This is the lowest state found from 46 collinear starts. The list's distances and energies, per magnetic atom, are from rougher runs with fewer k-points, on the structure relaxed from parallel spins. With the full k-points, and relaxed only where that promised a gain, the best other state lies within 0.1 meV per magnetic atom of it. The list leaves out further states, from +0.2 up. The atoms that count as magnetic here are 4/5 of the O."]}}